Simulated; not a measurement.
{"subject": "a clean grain boundary", "material": "CuAl2 (θ phase)", "boundary": "(103)[010] symmetric tilt boundary", "method": "Plane-wave PAW DFT in our DFT code, at 0 K, without vibrations or spin–orbit coupling. The cell is a periodic bicrystal of 96 atoms, with two equivalent boundaries about 12 Å apart. r²SCAN relaxed its atoms (to 0.01 eV/Å, from a shaken start in place of the program's test for saddles) and its third vector, with the other two held at r²SCAN's bulk lattice. The boundary's energy is the bicrystal's excess over the perfect crystal, on the same k-points in the plane. The work of separation is the energy to part one boundary into two faces in the same repeat, so it has no plastic work and no larger reconstruction. The faces are as the cut leaves them, and may keep part of the boundary. r²SCAN relaxed the faces on a coarser mesh, and their energy is on the bicrystal's. The values in PBEsol and RPBE are single points on r²SCAN's structures, scaled evenly to each method's own bulk volume. The bicrystal's mesh has 64 k-points, a Gaussian smearing of 0.15 eV is extrapolated to none, and the smooth cutoff's middle is 450 eV in r²SCAN, 450 eV in PBEsol and 450 eV in RPBE. The search for lower electronic states was on for these energies.", "search": "Potentials only proposed the structures. 2,934 trials, many with annealing, varied the grains' slide and the boundary's number of atoms, in repeats of up to 2 coincidence cells, at the crystal's own composition. Most ran on the learned potential NEP89, and the learned potential PET-MAD ranked the best. The first two searches, which were independent, did not end on the same energy. r²SCAN relaxed 5 candidates, and this is the lowest that ended soundly, or the simplest within 0.003 J/m² plus 0.7% of it. The cut is the weakest that the potential found among 90 flat and wavy ones, with the two weakest compared in r²SCAN.", "lab_check": "Our energies of conducting compounds' boundaries have no lab check, as we found no usable measurement.", "our_tests": "These are of samples from all our crystals. Of 62 boundaries searched again, about three times as long and from other seeds, 4 fell by 3 to 5% in energy and no other by over 1%. In 30, grains 1.7 times as thick changed the energy by 1.3% on average (at most 6.5%), and the excess volume by 0.03 Å (10% of its mean). Relaxing 13 again, with no symmetry and the program's own tolerances and test for saddles, left 12 within 0.5%, while one grain of the other transformed. On six, VASP's r²SCAN was within 3% of our DFT code's in the work of separation, and in the energy within 4%, or 0.003 J/m² for a twin of 0.02.", "doubts": ["Its work of separation is an upper bound, as a larger repeat or a further search may find a weaker cut.", "Some of these results are doubtful; see the notes after them."], "geometry": {"relation": "The upper grain is the lower one turned by 180° about the boundary's normal.", "disorientation_deg": 30, "lower_grain's_directions": {"x": "[010]", "y": "[-301]"}, "r²SCAN_lattice_constants_A": [6.001, 6.001, 4.8], "in_series": ["symmetric tilt about [010], at 30° (the tilt angle, which is 0° on (001))", "twins by 180° about the boundary's normal"]}, "boundary_energy_J_m2": {"r²SCAN": 0.413, "PBEsol": 0.444, "RPBE": 0.355}, "work_of_separation_J_m2": {"r²SCAN": 2.12, "PBEsol": 2.27, "RPBE": 1.7}, "agreement": "The methods agree on the sign of the boundary's energy, and span 22% of r²SCAN's value. The methods agree on the sign of the work of separation, and span 27% of r²SCAN's value.", "r²SCAN_form": {"about": "A bond joins unlike atoms within 3.2 Å, so any between like atoms go uncounted. An atom is disturbed if its nearest shells, of twelve or more atoms, lie, as a root mean square, over a tenth of the shortest bond from their places in either grain. A hole's radius is the distance from its middle to the nearest nucleus. Counts are for one boundary.", "excess_volume_A3_per_A2": -0.02, "repeat_in_coincidence_cells": 1, "repeat's_area_A2": 55.9, "the_boundary's_plane_is": "no mirror or glide plane", "disturbed_atoms_per_nm2": 41.1, "net_bonds_missing_per_nm2": -7.2, "bonds_cut_in_separation_per_nm2": 26.8, "shortest_distances_A": {"bicrystal": {"Al–Al": 2.62, "Al–Cu": 2.38, "Cu–Cu": 2.39}, "bulk": {"Al–Al": 2.7, "Al–Cu": 2.56, "Cu–Cu": 2.4}}, "roomiest_hole's_radius_A": {"bicrystal": 2.05, "bulk": 1.85}}, "r²SCAN_sites": {"about": "The 12 most disturbed of the boundary's unlike sites, and then the bulk's.", "columns": ["element", "height_over_the_boundary_A", "in_each_repeat", "bonds", "shortest_bond_A", "mean_bond_A", "voronoi_volume_A3"], "rows": [["Cu", -0.47, 1, 9, 2.38, 2.67, 13.1], ["Cu", 0.27, 1, 8, 2.43, 2.65, 13.4], ["Al", -0.09, 1, 4, 2.5, 2.57, 15.6], ["Cu", 0.9, 1, 9, 2.5, 2.68, 13.2], ["Al", 1.21, 1, 3, 2.38, 2.45, 14.3], ["Cu", -1.22, 1, 8, 2.47, 2.62, 12.9], ["Al", 0.31, 1, 5, 2.43, 2.9, 16.0], ["Al", 1.27, 1, 4, 2.49, 2.54, 14.9], ["Al", -1.26, 1, 4, 2.43, 2.62, 15.2], ["Al", -0.25, 1, 5, 2.47, 2.63, 15.4], ["Al", 1.91, 1, 4, 2.45, 2.56, 14.7], ["Al", -1.53, 1, 4, 2.48, 2.55, 14.8], ["Cu", "bulk", null, 8, 2.56, 2.56, 12.1], ["Al", "bulk", null, 4, 2.56, 2.56, 15.6]]}, "r²SCAN_other_forms": [{"repeat_in_coincidence_cells": 1, "boundary_energy_J_m2": 0.436, "excess_volume_A3_per_A2": 0.05}, {"repeat_in_coincidence_cells": 1, "boundary_energy_J_m2": 0.452, "excess_volume_A3_per_A2": 0.06}], "r²SCAN_structure": {"about": "The relaxed bicrystal, in Cartesian Å. One boundary lies at z = 12.34, and the other at about 0.", "cell": [[6.001, 0.0, 0.0], [3.001, 9.317, 0.0], [0.0, 0.0, 24.686]], "atoms": ["Cu 5.79 3.38 0.27", "Al 5.03 0.32 0.31", "Cu 3.60 2.61 0.90", "Al 6.10 8.02 1.21", "Al 2.74 6.81 1.27", "Cu 3.85 9.01 1.79", "Al 1.67 3.91 1.84", "Al 4.63 4.94 1.91", "Al 5.76 2.00 2.43", "Cu 6.74 6.10 2.56", "Al 2.81 0.97 2.74", "Al 7.73 8.43 3.30", "Cu 3.68 3.19 3.33", "Al 4.66 7.31 3.56", "Al 2.72 5.47 4.00", "Cu 0.74 0.32 4.12", "Al 5.78 4.44 4.32", "Al 1.66 2.60 4.76", "Cu 6.72 6.74 4.92", "Al 4.67 1.56 5.02", "Al 5.76 9.01 5.55", "Cu 3.70 3.82 5.68", "Al 2.76 7.96 5.86", "Al 4.66 6.12 6.29", "Cu 0.71 0.94 6.44", "Al 1.66 5.08 6.59", "Al 5.76 3.21 7.07", "Cu 6.70 7.35 7.25", "Al 2.75 2.15 7.35", "Al 4.64 0.31 7.83", "Cu 3.69 4.45 7.99", "Al 4.70 8.60 8.15", "Al 2.74 6.76 8.61", "Cu 0.72 1.57 8.76", "Al 5.71 5.66 8.86", "Al 1.61 3.80 9.35", "Al 4.62 2.75 9.62", "Cu 6.69 7.97 9.65", "Al 8.78 9.20 10.28", "Cu 3.56 5.05 10.30", "Al 2.69 0.88 10.30", "Al 4.62 7.24 10.81", "Al 7.33 6.02 11.09", "Cu 0.74 2.22 11.12", "Al 5.38 4.33 11.82", "Cu 4.56 1.58 11.87", "Al 2.61 3.52 12.09", "Al 6.93 8.43 12.26", "Cu 3.21 5.94 12.61", "Al 3.98 8.99 12.65", "Cu 5.41 6.71 13.24", "Al 2.90 1.30 13.55", "Al 6.26 2.51 13.62", "Cu 5.16 0.31 14.13", "Al 7.33 5.40 14.19", "Al 4.37 4.38 14.26", "Al 3.24 7.31 14.77", "Cu 2.27 3.22 14.90", "Al 6.20 8.35 15.08", "Al 1.27 0.88 15.65", "Cu 5.33 6.13 15.68", "Al 4.35 2.00 15.90", "Al 6.29 3.84 16.35", "Cu 8.26 9.00 16.46", "Al 3.22 4.88 16.66", "Al 7.34 6.72 17.10", "Cu 2.28 2.57 17.26", "Al 4.33 7.76 17.37", "Al 3.24 0.30 17.90", "Cu 5.31 5.50 18.02", "Al 6.24 1.35 18.21", "Al 4.34 3.20 18.63", "Cu 8.29 8.38 18.78", "Al 7.34 4.24 18.94", "Al 3.25 6.10 19.41", "Cu 2.30 1.97 19.59", "Al 6.25 7.17 19.69", "Al 4.36 9.00 20.17", "Cu 5.31 4.87 20.33", "Al 4.31 0.71 20.49", "Al 6.26 2.55 20.95", "Cu 8.28 7.74 21.10", "Al 3.29 3.66 21.20", "Al 7.39 5.51 21.69", "Al 4.38 6.57 21.97", "Cu 2.31 1.34 21.99", "Al 0.22 0.11 22.62", "Cu 5.44 4.26 22.65", "Al 6.31 8.44 22.65", "Al 4.38 2.08 23.16", "Al 1.68 3.30 23.43", "Cu 8.26 7.09 23.46", "Al 3.62 4.99 24.16", "Cu 4.44 7.74 24.21", "Al 6.39 5.80 24.43", "Al 2.08 0.89 24.60"]}, "notes_on_the_results": {"doubts": ["These k-points put a normal stress of 0.2 GPa on the perfect crystal, so the excess volume may be a few hundredths of an Å off."]}, "run_times": ["search for the boundary's low forms, on the learned potential NEP89 (in LAMMPS) and the learned potential PET-MAD, 4 runs: 1,027 to 1,393 s each on 16 vCPUs (AMD EPYC).", "r²SCAN relaxation of the bulk, in our DFT code (6 atoms): 121 s on 16 vCPUs (AMD EPYC).", "r²SCAN relaxation of one form of the boundary, with single points of it and of the perfect crystal, in our DFT code, 3 runs (96 atoms): 230 to 275 s each on 16 vCPUs (AMD EPYC).", "r²SCAN relaxation of one form of the boundary, with single points of it and of the perfect crystal, in our DFT code, 2 runs (192 atoms): 303 to 389 s each on 32 vCPUs (AMD EPYC).", "r²SCAN single points of the bicrystal and the perfect crystal, in our DFT code, 3 runs (96 atoms): 867 to 1,011 s each on 16 vCPUs (AMD EPYC).", "search for the weakest cut, on the learned potential PET-MAD (96 atoms): 134 s on 16 vCPUs (AMD EPYC).", "r²SCAN relaxation and single point of the cleaved cell, in our DFT code, 2 runs (96 atoms): 534 to 624 s each on 32 vCPUs (AMD EPYC).", "PBEsol relaxation of the bulk, in our DFT code (6 atoms): 106 s on 16 vCPUs (AMD EPYC).", "PBEsol single points of the bicrystal and the perfect crystal, in our DFT code (96 atoms): 387 s on 16 vCPUs (Intel Xeon).", "PBEsol single point of the cleaved cell, in our DFT code (96 atoms): 204 s on 32 vCPUs (AMD EPYC).", "RPBE relaxation of the bulk, in our DFT code (6 atoms): 94 s on 16 vCPUs (AMD EPYC).", "RPBE single points of the bicrystal and the perfect crystal, in our DFT code (96 atoms): 446 s on 16 vCPUs (AMD EPYC).", "RPBE single point of the cleaved cell, in our DFT code (96 atoms): 239 s on 32 vCPUs (AMD EPYC)."]}